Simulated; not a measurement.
{"formula": "LuNi2Be3", "space_group": "P6/mmm", "property": "orbital make-up of the electronic states", "method": {"name": "r²SCAN, with Löwdin's projections of the states", "program": "our DFT code", "known_error": "In our tests on 61 crystals, our DFT code and VASP agreed within 0.05 eV on a centre and 1 point on a share nine times in ten, but another choice of orbitals often changes a share by 10 to 60% of itself, and typically moves a centre by 0.1 eV, or by 0.3 for an early metal's d and 0.7 for a metal's p."}, "notes": ["Our DFT code projects the states on free atoms' orbitals, made orthogonal by Löwdin's method, and our own script averages over energy, so counts and shares are approximate.", "A shell's centre is the mean energy of the middle 80% of its filled states, over all its element's atoms, and its marks are the means around their 10% and 90% points. Its count includes its share of the bonds, so a formally empty shell has one too.", "Energies are from the Fermi level, and states are counted down to −12 eV, or −17 for Lu 5d. A shell may have gaps between its marks, so its centre is a mean and needn't be a level. Weight in a distant band can pull a mark far out, and the centre too.", "Densities of states are of both spins, and are converged to about 5%, except beside narrow peaks and in dips. Those at the Fermi level are averaged over about 0.1 eV, so beside a steep edge they take in its tail.", "The d shell of Lu is wide enough to take in part of the neighbours' states, so its weight in the filled states and at the Fermi level can be too high.", "r²SCAN puts Lu's filled 4f levels too high, so their centre is too shallow.", "These states are calculated without spin–orbit coupling, which would split Lu 4f."], "caution": "Some of these results are doubtful; see the notes after them.", "values": {"filled_shells": {"Lu 5d": {"electrons_per_atom": 2.2, "centre_eV": -2.7, "lower_mark_eV": -6.0, "upper_mark_eV": -0.3}, "Lu 4f": {"electrons_per_atom": 14.0, "centre_eV": -4.26, "lower_mark_eV": -4.3, "upper_mark_eV": -4.2}, "Ni 3d": {"electrons_per_atom": 8.8, "centre_eV": -2.28, "lower_mark_eV": -3.6, "upper_mark_eV": -1.1}}, "states_at_the_fermi_level_per_eV_per_atom": 0.45, "mean_states_per_eV_per_atom_in_ranges_from_the_fermi_level": {"−1.5 to 0 eV": 0.61, "−0.3 to 0 eV": 0.44, "0 to 0.3 eV": 0.61, "0 to 1.5 eV": 0.44}, "shares_at_the_fermi_level_percent": {"Ni 3d": 31, "Lu 5d": 21, "the rest": 48}, "states_at_the_fermi_level_per_eV_per_atom_of_its_element": {"Lu 5d": 0.56, "Lu 4f": 0.006, "Ni 3d": 0.42}}, "structure": {"cell": {"a": 4.753, "c": 3.589}, "sites": [["Lu", "1a", 0, 0, 0], ["Ni", "2c", "1/3", "2/3", 0], ["Be", "3g", 0.5, 0, 0.5]], "relaxed_in": "r²SCAN", "starting_structure": "a guess, made by putting other elements into another crystal's structure, and relaxing or resizing it with learned potentials"}, "ground_state": {"method": "r²SCAN", "program": "our DFT code", "energy_above_hull_meV_per_atom": 6, "magnetic_order": "none"}, "notes_on_the_results": {"notes": ["Within 1.5 eV of the Fermi level the density of states, per eV and atom and averaged over about 0.1 eV, is highest (1.28) at −1.15 eV. It stays above half of that from −1.28 to −0.93 eV. Within 1.5 eV of the Fermi level it is lowest (0.27) at the upper end of that range.", "The rest of the states lies in shells that aren't named, such as most elements' outer s, or in no orbital, as between the atoms. At the Fermi level it is so large that the named shells are a poor description. Most metals' empty p shells aren't projected on, so their neighbours' counts and shares take in part of that weight."]}, "run_times": {"this_property": ["Our DFT code, r²SCAN single point with density of states (6 atoms, 810 k-points, 4,608-point k-mesh for the density of states): 14 s on 4 vCPUs (AMD EPYC)."]}}